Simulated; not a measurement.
{"formula": "Zr2Pt2Ge", "space_group": "P4/mbm", "property": "Bader charges", "method": {"name": "r²SCAN, with Bader's analysis of the density", "program": "our DFT code", "known_error": "In our tests on over 100 crystals, our DFT code's and VASP's mean charges of an element differed by 0.01 e in the median, and by about 0.3 e at most, in perchlorates, where our DFT code's match a calculation with all the electrons."}, "notes": ["A Bader charge is not an oxidation state: in a salt it's usually smaller, and in an alloy it also counts how the atoms share the space.", "Our own script averages the atoms' charges, and gives any maximum of the density on a bond between two like atoms of a non-metal or metalloid to those atoms.", "Electrons between the atoms, as in an electride, count as an atom's unless the density has a maximum there.", "The values leave out spin–orbit coupling."], "values": {"mean_charges_e": {"Zr": 1.81, "Pt": -1.62, "Ge": -0.38}, "mean_basin_volumes_Å3": {"Zr": 13.2, "Pt": 23.0, "Ge": 21.3}}, "structure": {"cell": {"a": 7.365, "c": 3.459}, "sites": [["Zr", "4g", 0.1714, 0.6714, 0], ["Pt", "4h", 0.3695, 0.8695, 0.5], ["Ge", "2b", 0, 0, 0.5]], "relaxed_in": "r²SCAN", "starting_structure": "a guess, made by putting other elements into a known structure and scaling its cell"}, "ground_state": {"method": "r²SCAN", "program": "our DFT code", "energy_above_hull_meV_per_atom": 245, "magnetic_order": "none"}, "run_times": {"this_property": ["Our DFT code, r²SCAN single point with Bader charges (10 atoms, 448 k-points): 21 s on 4 vCPUs (AMD EPYC)."]}}